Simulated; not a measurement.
{"series": "The cleavage of fcc Al on (1 1 1), with guests on Al sites, 1 in 4 cells", "what_changes": "the guest", "about": "These values are gathered from the members' own records, and the series may have further members that aren't given here. A pair of members is compared in the methods that have both. The methods disagree on it if two put it in opposite orders, each by more than any stated margin, and it's otherwise too close to tell if one is within that margin. Signs are counted likewise. A percentage is null where the mean size is within the margin. Agreement between methods doesn't show that they're right.", "quantities": [{"quantity": "the change in the relaxed work of separation, in eV for each guest", "methods_and_checks": ["The work of separation is the energy to part the crystal at a cut, per unit area, and so is the sum of the two new faces' energies. The rigid one moves the two sides apart with no atom relaxed, and the traction is its slope with the opening. The relaxed work's change for each guest is the guest's energy on the new face less that in the crystal, which is the segregation energy in Rice and Wang's theory of embrittlement. A negative one weakens the crystal. The number of guests is fixed, as in a fast fracture, and every cell is neutral. r²SCAN relaxed a member in VASP 6.6.1 (a patched build), and any other functional is a single point on its structures, strained to its own lattice but for HSE06 and r²SCAN+rVV10. On the cases calculated so far, the main method missed its check against published measurements, most of them taken from abstracts or at second hand: against solutes' measured enthalpies of segregation to elements' surfaces, the sign was right in 63 of 69. The size was off by 85% (0.33 eV) at the median of 30, and typically 1.7 times the measured one, and the order was right in 87% of the pairs whose measurements differ by over 30%."], "members": [{"member": "Li", "r2SCAN": -0.26, "PBEsol": -0.22, "RPBE": -0.19, "r2SCAN+rVV10": -0.29}, {"member": "Be", "r2SCAN": 0.17, "PBEsol": 0.17, "RPBE": 0.18, "r2SCAN+rVV10": 0.17}, {"member": "Mg", "r2SCAN": -0.31, "PBEsol": -0.31, "RPBE": -0.28, "r2SCAN+rVV10": -0.33}, {"member": "Si", "r2SCAN": -0.17, "PBEsol": -0.08, "RPBE": -0.1, "r2SCAN+rVV10": -0.15}, {"member": "P", "r2SCAN": -0.9, "PBEsol": -0.6, "RPBE": -0.84, "r2SCAN+rVV10": -0.85}, {"member": "S", "r2SCAN": -1.64, "PBEsol": -1.23, "RPBE": -1.36, "r2SCAN+rVV10": -1.61}, {"member": "Ca", "r2SCAN": -1.27, "PBEsol": -0.92, "RPBE": -1.05, "r2SCAN+rVV10": -1.27}, {"member": "Sc", "r2SCAN": 0.06, "PBEsol": 0.18, "RPBE": 0.11, "r2SCAN+rVV10": 0.07}, {"member": "Ti", "note": "From either of two starts, a single point for PBEsol's value kept under half the moments of the state that it repeats, so it may be another magnetic state's. From either of two starts, a single point for RPBE's value kept under half the moments of the state that it repeats, so it may be another magnetic state's.", "r2SCAN": 0.31, "PBEsol": 0.41, "RPBE": 0.34, "r2SCAN+rVV10": 0.33}, {"member": "V", "note": "From either of two starts, a single point for PBEsol's value kept under half the moments of the state that it repeats, so it may be another magnetic state's.", "r2SCAN": 0.35, "PBEsol": 0.51, "RPBE": 0.4, "r2SCAN+rVV10": 0.37}, {"member": "Cr", "r2SCAN": 0.16, "PBEsol": 0.36, "RPBE": 0.23, "r2SCAN+rVV10": 0.19}, {"member": "Mn", "r2SCAN": 0.14, "PBEsol": 0.34, "RPBE": 0.22, "r2SCAN+rVV10": 0.16}, {"member": "Co", "note": "From either of two starts, a single point for PBEsol's value kept under half the moments of the state that it repeats, so it may be another magnetic state's. From either of two starts, a single point for RPBE's value kept under half the moments of the state that it repeats, so it may be another magnetic state's.", "r2SCAN": 0.26, "PBEsol": 0.37, "RPBE": 0.29, "r2SCAN+rVV10": 0.29}, {"member": "Ni", "r2SCAN": 0.16, "PBEsol": 0.19, "RPBE": 0.14, "r2SCAN+rVV10": 0.18}, {"member": "Cu", "r2SCAN": 0.06, "PBEsol": 0.08, "RPBE": 0.02, "r2SCAN+rVV10": 0.08}, {"member": "Zn", "r2SCAN": -0.09, "PBEsol": -0.06, "RPBE": -0.14, "r2SCAN+rVV10": -0.07}, {"member": "Ga", "r2SCAN": -0.26, "PBEsol": -0.2, "RPBE": -0.26, "r2SCAN+rVV10": -0.24}, {"member": "Ge", "r2SCAN": -0.43, "PBEsol": -0.3, "RPBE": -0.35, "r2SCAN+rVV10": -0.4}, {"member": "As", "r2SCAN": -0.89, "PBEsol": -0.58, "RPBE": -0.8, "r2SCAN+rVV10": -0.82}, {"member": "Se", "r2SCAN": -2.07, "PBEsol": -1.47, "RPBE": -1.7, "r2SCAN+rVV10": -2.02}, {"member": "Y", "r2SCAN": -0.48, "PBEsol": -0.15, "RPBE": -0.26, "r2SCAN+rVV10": -0.46}, {"member": "Zr", "r2SCAN": 0.19, "PBEsol": 0.34, "RPBE": 0.26, "r2SCAN+rVV10": 0.22}, {"member": "Nb", "r2SCAN": 0.3, "PBEsol": 0.45, "RPBE": 0.37, "r2SCAN+rVV10": 0.34}, {"member": "Mo", "r2SCAN": 0.45, "PBEsol": 0.57, "RPBE": 0.48, "r2SCAN+rVV10": 0.49}, {"member": "Rh", "r2SCAN": 0.09, "PBEsol": 0.19, "RPBE": 0.1, "r2SCAN+rVV10": 0.14}, {"member": "Pd", "r2SCAN": -0.09, "PBEsol": 0.0, "RPBE": -0.08, "r2SCAN+rVV10": -0.05}, {"member": "Ag", "r2SCAN": -0.32, "PBEsol": -0.2, "RPBE": -0.32, "r2SCAN+rVV10": -0.27}, {"member": "Cd", "r2SCAN": -0.68, "PBEsol": -0.53, "RPBE": -0.71, "r2SCAN+rVV10": -0.63}, {"member": "In", "r2SCAN": -0.94, "PBEsol": -0.76, "RPBE": -0.94, "r2SCAN+rVV10": -0.89}, {"member": "Sb", "r2SCAN": -1.5, "PBEsol": -1.11, "RPBE": -1.25, "r2SCAN+rVV10": -1.44}, {"member": "Te", "note": "The parted crystal is nearly as low as the guests' form in the crystal, or lower. So that form is probably only metastable, and a crack with the guests on its faces, which wasn't searched, may lie lower.", "r2SCAN": -2.62, "PBEsol": -1.9, "RPBE": -2.21, "r2SCAN+rVV10": -2.53}, {"member": "La", "note": "The guests by themselves part the crystal by 1.6 Å, so the work is only what is left of it. A work under about 0.02 J/m², or a traction under about 0.5 GPa, is within its error of zero.", "r2SCAN": -1.51, "PBEsol": -1.3, "RPBE": -1.2, "r2SCAN+rVV10": -1.57}, {"member": "Hf", "r2SCAN": 0.28, "PBEsol": 0.41, "RPBE": 0.32, "r2SCAN+rVV10": 0.32}, {"member": "Ta", "r2SCAN": 0.39, "PBEsol": 0.53, "RPBE": 0.45, "r2SCAN+rVV10": 0.43}, {"member": "W", "r2SCAN": 0.55, "PBEsol": 0.67, "RPBE": 0.58, "r2SCAN+rVV10": 0.61}, {"member": "Re", "r2SCAN": 0.63, "PBEsol": 0.71, "RPBE": 0.62, "r2SCAN+rVV10": 0.69}, {"member": "Os", "r2SCAN": 0.48, "PBEsol": 0.56, "RPBE": 0.46, "r2SCAN+rVV10": 0.54}, {"member": "Ir", "r2SCAN": 0.22, "PBEsol": 0.31, "RPBE": 0.22, "r2SCAN+rVV10": 0.28}, {"member": "Pt", "r2SCAN": -0.03, "PBEsol": 0.07, "RPBE": -0.02, "r2SCAN+rVV10": 0.03}, {"member": "Au", "r2SCAN": -0.28, "PBEsol": -0.17, "RPBE": -0.27, "r2SCAN+rVV10": -0.22}, {"member": "Pb", "r2SCAN": -2.14, "PBEsol": -1.66, "RPBE": -1.93, "r2SCAN+rVV10": -2.06}, {"member": "Bi", "note": "The parted crystal is nearly as low as the guests' form in the crystal, or lower. So that form is probably only metastable, and a crack with the guests on its faces, which wasn't searched, may lie lower.", "r2SCAN": -2.4, "PBEsol": -1.83, "RPBE": -1.99, "r2SCAN+rVV10": -2.32}], "agreement": {"margin": 0.03, "all methods": {"on_each_member's_sign": {"agree": 39, "disagree": 0, "too_close_to_tell": 3}, "on_each_pair's_order": {"agree": 803, "disagree": 13, "too_close_to_tell": 45}}, "PBEsol against r2SCAN": {"on_each_member's_sign": {"agree": 40, "disagree": 0, "too_close_to_tell": 2}, "on_each_pair's_order": {"agree": 810, "disagree": 7, "too_close_to_tell": 44}, "mean_difference": 0.187, "mean_absolute_difference_as_percent_of_the_mean_size": 29.7, "mean_absolute_difference_in_changes_between_members_as_percent_of_their_mean_size": 18.7}, "RPBE against r2SCAN": {"on_each_member's_sign": {"agree": 40, "disagree": 0, "too_close_to_tell": 2}, "on_each_pair's_order": {"agree": 819, "disagree": 3, "too_close_to_tell": 39}, "mean_difference": 0.085, "mean_absolute_difference_as_percent_of_the_mean_size": 14.7, "mean_absolute_difference_in_changes_between_members_as_percent_of_their_mean_size": 13.6}, "r2SCAN+rVV10 against r2SCAN": {"on_each_member's_sign": {"agree": 41, "disagree": 0, "too_close_to_tell": 1}, "on_each_pair's_order": {"agree": 829, "disagree": 0, "too_close_to_tell": 32}, "mean_difference": 0.035, "mean_absolute_difference_as_percent_of_the_mean_size": 6.4, "mean_absolute_difference_in_changes_between_members_as_percent_of_their_mean_size": 3.5}}}, {"quantity": "the change in the peak of the rigid traction, in per cent", "methods_and_checks": ["The work of separation is the energy to part the crystal at a cut, per unit area, and so is the sum of the two new faces' energies. The rigid one moves the two sides apart with no atom relaxed, and the traction is its slope with the opening. The relaxed work's change for each guest is the guest's energy on the new face less that in the crystal, which is the segregation energy in Rice and Wang's theory of embrittlement. A negative one weakens the crystal. The number of guests is fixed, as in a fast fracture, and every cell is neutral. r²SCAN relaxed a member in VASP 6.6.1 (a patched build), and any other functional is a single point on its structures, strained to its own lattice but for HSE06 and r²SCAN+rVV10. On the cases calculated so far, the main method missed its check against published measurements, most of them taken from abstracts or at second hand: against solutes' measured enthalpies of segregation to elements' surfaces, the sign was right in 63 of 69. The size was off by 85% (0.33 eV) at the median of 30, and typically 1.7 times the measured one, and the order was right in 87% of the pairs whose measurements differ by over 30%."], "members": [{"member": "Li", "r2SCAN": -7.5, "PBEsol": -3.8, "RPBE": -4.5, "r2SCAN+rVV10": -7.2}, {"member": "Be", "r2SCAN": 9.4, "PBEsol": 11.6, "RPBE": 12.6, "r2SCAN+rVV10": 9.0}, {"member": "Mg", "r2SCAN": -8.7, "PBEsol": -6.4, "RPBE": -7.8, "r2SCAN+rVV10": -8.2}, {"member": "Si", "r2SCAN": -3.9, "PBEsol": -0.1, "RPBE": -0.8, "r2SCAN+rVV10": -3.6}, {"member": "P", "r2SCAN": -13.8, "PBEsol": -6.1, "RPBE": -9.2, "r2SCAN+rVV10": -12.9}, {"member": "S", "r2SCAN": -37.7, "PBEsol": -21.7, "RPBE": -27.8, "r2SCAN+rVV10": -35.8}, {"member": "Ca", "r2SCAN": -15.0, "PBEsol": -6.7, "RPBE": -12.3, "r2SCAN+rVV10": -13.7}, {"member": "Sc", "r2SCAN": -0.8, "PBEsol": 7.7, "RPBE": 4.1, "r2SCAN+rVV10": 0.0}, {"member": "Ti", "note": "From either of two starts, a single point for PBEsol's value kept under half the moments of the state that it repeats, so it may be another magnetic state's. From either of two starts, a single point for RPBE's value kept under half the moments of the state that it repeats, so it may be another magnetic state's.", "r2SCAN": 11.3, "PBEsol": 18.7, "RPBE": 16.4, "r2SCAN+rVV10": 11.7}, {"member": "V", "note": "From either of two starts, a single point for PBEsol's value kept under half the moments of the state that it repeats, so it may be another magnetic state's.", "r2SCAN": 12.0, "PBEsol": 22.6, "RPBE": 18.2, "r2SCAN+rVV10": 12.3}, {"member": "Cr", "r2SCAN": 7.2, "PBEsol": 17.2, "RPBE": 12.3, "r2SCAN+rVV10": 7.7}, {"member": "Mn", "r2SCAN": 6.5, "PBEsol": 16.8, "RPBE": 12.0, "r2SCAN+rVV10": 6.9}, {"member": "Co", "note": "From either of two starts, a single point for PBEsol's value kept under half the moments of the state that it repeats, so it may be another magnetic state's. From either of two starts, a single point for RPBE's value kept under half the moments of the state that it repeats, so it may be another magnetic state's.", "r2SCAN": 16.8, "PBEsol": 27.5, "RPBE": 24.7, "r2SCAN+rVV10": 16.9}, {"member": "Ni", "r2SCAN": 17.2, "PBEsol": 20.9, "RPBE": 18.4, "r2SCAN+rVV10": 17.3}, {"member": "Cu", "r2SCAN": 6.3, "PBEsol": 10.0, "RPBE": 6.7, "r2SCAN+rVV10": 6.6}, {"member": "Zn", "r2SCAN": -2.8, "PBEsol": 0.2, "RPBE": -3.3, "r2SCAN+rVV10": -2.1}, {"member": "Ga", "r2SCAN": -9.1, "PBEsol": -6.4, "RPBE": -9.4, "r2SCAN+rVV10": -8.4}, {"member": "Ge", "r2SCAN": -14.4, "PBEsol": -9.4, "RPBE": -12.3, "r2SCAN+rVV10": -13.4}, {"member": "As", "r2SCAN": -21.1, "PBEsol": -12.9, "RPBE": -16.7, "r2SCAN+rVV10": -19.7}, {"member": "Se", "r2SCAN": -39.9, "PBEsol": -24.1, "RPBE": -30.5, "r2SCAN+rVV10": -37.8}, {"member": "Y", "r2SCAN": -8.8, "PBEsol": 3.4, "RPBE": -1.6, "r2SCAN+rVV10": -7.6}, {"member": "Zr", "r2SCAN": 3.9, "PBEsol": 15.5, "RPBE": 12.4, "r2SCAN+rVV10": 4.7}, {"member": "Nb", "r2SCAN": 13.0, "PBEsol": 22.9, "RPBE": 20.4, "r2SCAN+rVV10": 13.5}, {"member": "Mo", "r2SCAN": 20.6, "PBEsol": 28.3, "RPBE": 26.2, "r2SCAN+rVV10": 20.8}, {"member": "Rh", "r2SCAN": 14.8, "PBEsol": 20.7, "RPBE": 17.3, "r2SCAN+rVV10": 15.0}, {"member": "Pd", "r2SCAN": 3.1, "PBEsol": 9.0, "RPBE": 4.4, "r2SCAN+rVV10": 3.8}, {"member": "Ag", "r2SCAN": -10.0, "PBEsol": -4.1, "RPBE": -9.7, "r2SCAN+rVV10": -8.8}, {"member": "Cd", "r2SCAN": -18.1, "PBEsol": -12.6, "RPBE": -18.2, "r2SCAN+rVV10": -16.7}, {"member": "In", "r2SCAN": -23.0, "PBEsol": -17.5, "RPBE": -22.3, "r2SCAN+rVV10": -21.5}, {"member": "Sb", "r2SCAN": -31.8, "PBEsol": -24.3, "RPBE": -28.0, "r2SCAN+rVV10": -30.1}, {"member": "Te", "note": "The parted crystal is nearly as low as the guests' form in the crystal, or lower. So that form is probably only metastable, and a crack with the guests on its faces, which wasn't searched, may lie lower.", "r2SCAN": -39.8, "PBEsol": -30.1, "RPBE": -35.6, "r2SCAN+rVV10": -37.8}, {"member": "La", "note": "The guests by themselves part the crystal by 1.6 Å, so the work is only what is left of it. A work under about 0.02 J/m², or a traction under about 0.5 GPa, is within its error of zero.", "r2SCAN": -43.5, "PBEsol": -26.8, "RPBE": -35.2, "r2SCAN+rVV10": -40.9}, {"member": "Hf", "r2SCAN": 7.6, "PBEsol": 17.8, "RPBE": 14.6, "r2SCAN+rVV10": 8.4}, {"member": "Ta", "r2SCAN": 16.7, "PBEsol": 25.6, "RPBE": 23.7, "r2SCAN+rVV10": 17.1}, {"member": "W", "r2SCAN": 24.4, "PBEsol": 32.0, "RPBE": 30.6, "r2SCAN+rVV10": 24.6}, {"member": "Re", "r2SCAN": 30.1, "PBEsol": 36.4, "RPBE": 35.6, "r2SCAN+rVV10": 30.1}, {"member": "Os", "r2SCAN": 29.0, "PBEsol": 35.1, "RPBE": 33.7, "r2SCAN+rVV10": 29.0}, {"member": "Ir", "r2SCAN": 22.7, "PBEsol": 28.4, "RPBE": 26.2, "r2SCAN+rVV10": 23.0}, {"member": "Pt", "r2SCAN": 10.0, "PBEsol": 15.3, "RPBE": 12.0, "r2SCAN+rVV10": 10.7}, {"member": "Au", "r2SCAN": -7.0, "PBEsol": -1.2, "RPBE": -6.5, "r2SCAN+rVV10": -5.7}, {"member": "Pb", "r2SCAN": -39.0, "PBEsol": -28.7, "RPBE": -34.6, "r2SCAN+rVV10": -36.7}, {"member": "Bi", "note": "The parted crystal is nearly as low as the guests' form in the crystal, or lower. So that form is probably only metastable, and a crack with the guests on its faces, which wasn't searched, may lie lower.", "r2SCAN": -41.4, "PBEsol": -30.2, "RPBE": -35.4, "r2SCAN+rVV10": -39.1}], "agreement": {"margin": 1.0, "all methods": {"on_each_member's_sign": {"agree": 38, "disagree": 1, "too_close_to_tell": 3}, "on_each_pair's_order": {"agree": 792, "disagree": 25, "too_close_to_tell": 44}}, "PBEsol against r2SCAN": {"on_each_member's_sign": {"agree": 38, "disagree": 1, "too_close_to_tell": 3}, "on_each_pair's_order": {"agree": 801, "disagree": 21, "too_close_to_tell": 39}, "mean_difference": 7.74, "mean_absolute_difference_as_percent_of_the_mean_size": 45.2, "mean_absolute_difference_in_changes_between_members_as_percent_of_their_mean_size": 17.0}, "RPBE against r2SCAN": {"on_each_member's_sign": {"agree": 40, "disagree": 0, "too_close_to_tell": 2}, "on_each_pair's_order": {"agree": 808, "disagree": 10, "too_close_to_tell": 43}, "mean_difference": 4.17, "mean_absolute_difference_as_percent_of_the_mean_size": 24.6, "mean_absolute_difference_in_changes_between_members_as_percent_of_their_mean_size": 13.7}, "r2SCAN+rVV10 against r2SCAN": {"on_each_member's_sign": {"agree": 41, "disagree": 0, "too_close_to_tell": 1}, "on_each_pair's_order": {"agree": 833, "disagree": 0, "too_close_to_tell": 28}, "mean_difference": 0.855, "mean_absolute_difference_as_percent_of_the_mean_size": 5.1, "mean_absolute_difference_in_changes_between_members_as_percent_of_their_mean_size": 3.4}}}]}